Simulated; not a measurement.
{"series": "Adsorption of ammonia and the methylamines on bare CoSi₂(111), ending in a Si–Co–Si trilayer", "what_changes": "the number of methyl groups", "about": "These values are gathered from the members' own records, and the series may have further members that aren't given here. A pair of members is compared in the methods that have both. The methods disagree on it if two put it in opposite orders, each by more than any stated margin, and it's otherwise too close to tell if one is within that margin. Signs are counted likewise. A percentage is null where the mean size is within the margin. Agreement between methods doesn't show that they're right.", "quantities": [{"quantity": "adsorption energy, in eV", "methods_and_checks": ["Plane-wave PAW DFT, with one adsorbate in a periodic slab's cell. A learned potential proposed the poses, r²SCAN+rVV10 relaxed the best, and the other functionals took its lowest structure, which they relaxed again on metals and left as it was elsewhere, so another form may be lower in them. Each value is for the lowest structure found in which the adsorbate stays whole, counted from the clean slab and the free adsorbate, and is negative for binding. A member that reacted in every start, or in effect in its lowest structure, is missing. Reactions weren't searched for and no barrier was calculated, so a member with no remark on a lower product may be only metastable too. Members can also differ in their cell, as each one's coverage shows, and unlike surfaces in their slab's thickness and in how fully they're ended."], "members": [{"member": "NH3", "note": "0.9 per nm²; N bonded to the surface's Si at 1.95 Å; its class is unchecked against measurements", "r²SCAN+rVV10": -1.19, "rev-vdW-DF2": -0.97, "vdW-DF2": -0.53, "RPBE": -0.6}, {"member": "MeNH2", "note": "0.9 per nm²; N bonded to the surface's Si at 1.94 Å; its class is unchecked against measurements", "r²SCAN+rVV10": -1.48, "rev-vdW-DF2": -1.26, "vdW-DF2": -0.8, "RPBE": -0.72}, {"member": "HNMe2", "note": "0.9 per nm²; N bonded to the surface's Si at 1.98 Å; its class is unchecked against measurements", "r²SCAN+rVV10": -1.53, "rev-vdW-DF2": -1.32, "vdW-DF2": -0.84}, {"member": "NMe3", "note": "0.9 per nm²; N bonded to the surface's Si at 2.04 Å; its class is unchecked against measurements", "r²SCAN+rVV10": -1.45, "rev-vdW-DF2": -1.25, "vdW-DF2": -0.79}], "agreement": {"margin": 0.05, "all methods": {"on_each_member's_sign": {"agree": 4, "disagree": 0}, "on_each_pair's_order": {"agree": 3, "disagree": 0, "too_close_to_tell": 3}}, "rev-vdW-DF2 against r²SCAN+rVV10": {"on_each_member's_sign": {"agree": 4, "disagree": 0}, "on_each_pair's_order": {"agree": 4, "disagree": 0, "too_close_to_tell": 2}, "mean_difference": 0.212, "mean_absolute_difference_as_percent_of_the_mean_size": 15.0, "mean_absolute_difference_in_changes_between_members_as_percent_of_their_mean_size": 6.7}, "vdW-DF2 against r²SCAN+rVV10": {"on_each_member's_sign": {"agree": 4, "disagree": 0}, "on_each_pair's_order": {"agree": 3, "disagree": 0, "too_close_to_tell": 3}, "mean_difference": 0.672, "mean_absolute_difference_as_percent_of_the_mean_size": 47.6, "mean_absolute_difference_in_changes_between_members_as_percent_of_their_mean_size": 10.5}, "RPBE against r²SCAN+rVV10": {"on_each_member's_sign": {"agree": 2, "disagree": 0}, "on_each_pair's_order": {"agree": 1, "disagree": 0}, "mean_difference": 0.675, "mean_absolute_difference_as_percent_of_the_mean_size": 50.6, "mean_absolute_difference_in_changes_between_members_as_percent_of_their_mean_size": 58.6}}}]}